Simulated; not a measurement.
{"formula": "La3Cu2Ga4", "space_group": "Cm", "property": "Bader charges", "method": {"name": "r²SCAN, with Bader's analysis of the density", "program": "our DFT code", "known_error": "In our tests on over 100 crystals, our DFT code's and VASP's mean charges of an element differed by 0.01 e in the median, and by about 0.3 e at most, in perchlorates, where our DFT code's match a calculation with all the electrons."}, "notes": ["Sites are numbered by element in the order of the structure's list, and are given only where an element's atoms differ by 0.05 e or more.", "A Bader charge is not an oxidation state: in a salt it's usually smaller, and in an alloy it also counts how the atoms share the space.", "Our own script averages the atoms' charges, and gives any maximum of the density on a bond between two like atoms of a non-metal or metalloid to those atoms.", "Electrons between the atoms, as in an electride, count as an atom's unless the density has a maximum there."], "values": {"mean_charges_e": {"La": 1.37, "Cu": -0.66, "Ga": -0.7}, "charges_of_unlike_sites_e": {"La1": 1.34, "La2": 1.39, "La3": 1.37, "La4": 1.36, "La5": 1.37, "La6": 1.37, "Cu1": -0.63, "Cu2": -0.69, "Cu3": -0.7, "Cu4": -0.62, "Ga1": -0.72, "Ga2": -0.69, "Ga3": -0.77, "Ga4": -0.65, "Ga5": -0.68, "Ga6": -0.72, "Ga7": -0.63, "Ga8": -0.71}, "mean_basin_volumes_Å3": {"La": 23.2, "Cu": 19.3, "Ga": 22.2}}, "structure": {"cell": {"a": 10.908, "b": 4.546, "c": 16.759, "beta": 108.43}, "sites": [["La", "2a", 0, 0, 0], ["La", "2a", 0.0262, 0, 0.4813], ["La", "2a", 0.3274, 0, 0.6562], ["La", "2a", 0.3656, 0, 0.1429], ["La", "2a", 0.666, 0, 0.3392], ["La", "2a", 0.6961, 0, 0.8075], ["Cu", "2a", 0.2518, 0, 0.9422], ["Cu", "2a", 0.5869, 0, 0.6101], ["Cu", "2a", 0.7636, 0, 0.5292], ["Cu", "2a", 0.915, 0, 0.2737], ["Ga", "2a", 0.0346, 0, 0.6672], ["Ga", "2a", 0.1009, 0, 0.2049], ["Ga", "2a", 0.3261, 0, 0.4757], ["Ga", "2a", 0.3631, 0, 0.3293], ["Ga", "2a", 0.4306, 0, 0.8686], ["Ga", "2a", 0.6701, 0, 0.1468], ["Ga", "2a", 0.6976, 0, 0.9962], ["Ga", "2a", 0.9991, 0, 0.8109]], "relaxed_in": "r²SCAN", "starting_structure": "a guess, made by putting other elements into another crystal's structure, and relaxing or resizing it with learned potentials"}, "ground_state": {"method": "r²SCAN", "program": "our DFT code", "energy_above_hull_meV_per_atom": 30, "magnetic_order": "none"}, "run_times": {"this_property": ["Our DFT code, r²SCAN single point with Bader charges (18 atoms, 225 k-points): 71 s on 16 vCPUs (Intel Xeon)."]}}